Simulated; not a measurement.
{"material": "Fd-3m C(111) on R3m MoS₂(0001)", "family": "junctions of semiconductors and insulators", "design": {"substrate": "MoS2 R3m", "film": "C", "fit": 1}, "method": "One abrupt interface between two stoichiometric slabs in vacuum, at 0 K, with the film strained to the substrate. Indices are on the axes of each space group's standard setting. Each crystal was relaxed beforehand in r²SCAN+rVV10 in VASP. The learned potential PET-MAD ranked its faces and endings, and with D3 chose the arrangement, and but for magnetic metals and some other magnets set the film's thinning and inner displacements and each slab's far face, which DFT holds as they are. r²SCAN+rVV10 in our DFT code (PAW, 480 eV, dipole correction) relaxed up to 6 Å on each side of the interface, and the same atoms of each slab alone, for up to three pairs of endings. The values are those of the pair with the highest work of separation less the cost of its two cuts, which is the potential's less what the bare slabs gain in DFT. That pair's bare substrate is then looked up in a table, made once beforehand, of the slabs that this library's calculations relaxed for the same cut of that face. The lowest in the same cell and on the same k-mesh is taken, unless one on another mesh, or in a smaller cell that tiles this one, is clearly lower. Any with more paired anions is passed over. Here that gives none that is over 0.05 J/m² lower than the search's own. The bare film is the search's own, and may not be its lowest. The film is then joined to the relaxed bare substrate again, as it is wherever under 0.5 J/m² of work is left, or under 1.1 where only the bare slab has rebuilt diamond's (111) face. On that build the new cell ends 1.62 J/m² below the first, so it's reported, and its positions from the learned potential are that placing's. The single points of both bare slabs are then that build's too, as are the bulk runs that line the slabs up. HSE06's edges are from an earlier build, and keep the places that they have there against the middle of r²SCAN+rVV10's gap. Band edges are those of the unstrained bulk crystals in HSE06, plus any spin–orbit shift, lined up by the atoms' potentials in each slab's middle, and followed to the interface along any field there. The spin–orbit shifts of MoS₂ are from r²SCAN in VASP.", "check_against_measurements": {"summary": "The valence offsets were compared with published measurements on 103 pairs, whatever face was measured, and the conduction offsets on 40, many of them derived from measured gaps. They were 0.91 and 0.93 eV off (root mean square). Half of the valence offsets were within 0.38 eV, but 19 missed by over 1 eV, and the worst by 3.9 eV. Sorted afterwards, those with a face that is said to be made neutral by a partly filled plane, or with a warning of a field, did no better than predicting no change, and those with a gap of over 6 eV were about 1.2 eV off. The work and the dipole are unchecked. About a fifth of the library was added after this comparison: most of its magnets, ordered alloys and semimetals, every crystal of over 24 atoms, and those with Pr, Nd or a noble gas.", "properties": {"valence offset": {"bar": "missed, with a mean error in a change of 0.92 eV, against a bar of 0.35 and 1.76 for predicting no change", "least_change_taken_as_resolved": "0.95 eV"}, "conduction offset": {"bar": "missed, with a mean error in a change of 0.70 eV, against a bar of 0.35 and 1.42 for predicting no change", "least_change_taken_as_resolved": "0.95 eV"}}}, "known_limit": "Our DFT code often warns that a k-mesh, which is shifted off Γ, lacks the crystal's symmetry. For 107 bulk crystals with that warning, the HSE06 gaps were within 0.1 eV of VASP's. Its effect on the slabs is untested.", "warnings": ["Nothing tests how far the two crystals would react in time, or whether this interface could be grown. Other faces, endings or oxygen contents can give very different values."], "caution": "Some of these results are doubtful; see the notes after them.", "substrate": {"formula": "MoS2", "space_group": "R3m", "lattice_lengths_A": [3.178, 3.178, 18.608], "face": "(0001)", "cells_in_the_ending": 1, "outer_planes_before_relaxing": "S, Mo at 1.6 Å", "on_the_relaxed_bare_face": "each element's outermost atom lies at a depth of 0.0 Å for S and 1.6 Å for Mo", "hse06_gap_eV": 1.41, "r2scan_rvv10_gap_without_spin_orbit_coupling_eV": 1.02, "spin_orbit_coupling_included": true, "bare_ionisation_energy_eV": 5.74, "bare_electron_affinity_eV": 4.33}, "film": {"formula": "C", "space_group": "Fd-3m", "lattice_lengths_A": [3.559, 3.559, 3.559], "face": "(111)", "cells_in_the_ending": 1, "outer_planes_before_relaxing": "C, C at 0.5 Å, C at 2.1 Å, C at 2.6 Å", "note": "The lattice lengths are the unstrained crystal's, and the bare levels the strained film's.", "hse06_gap_eV": 5.3, "r2scan_rvv10_gap_without_spin_orbit_coupling_eV": 4.33, "spin_orbit_coupling_included": false, "bare_ionisation_energy_eV": null, "bare_electron_affinity_eV": null}, "fit": "7 cells of C(111) on 4 of MoS₂(0001), with [12-3] along [1-210], in 35.0 Å² and 153 atoms; the film is strained by −4.5% and −4.5% in the plane and +0.2% along its normal", "values": {"valence_offset_eV": null, "conduction_offset_eV": null, "work_of_separation_J_per_m2": null, "shortest_distance_across_A": 3.13, "interface_dipole_eV": null, "alignment": null}, "standard_errors": {}, "definitions": {"valence_offset_eV": "The film's valence edge less the substrate's.", "conduction_offset_eV": "The film's conduction edge less the substrate's.", "work_of_separation_J_per_m2": "The energy to part the interface into two relaxed slabs, with the film still strained.", "shortest_distance_across_A": "The shortest distance between an atom of the substrate and one of the film.", "interface_dipole_eV": "How far joining raises the film's levels against the substrate's, from where a common vacuum level puts them."}, "search": ["MoS₂ ends, before relaxing and in one cell of its face, in S, Mo at 1.6 Å", "C ends, before relaxing and in one cell of its face, in C, C at 0.5 Å, C at 2.1 Å, C at 2.6 Å", "the far face of C, away from the interface, is capped with hydrogen, which the count of atoms includes"], "other_endings": [], "bonding": "shortest distance across 3.13 Å (C–S, the film's atom first); contacts within 1.17 times their covalent radii and 0.7 Å of both atoms' shortest: none", "structure": {"cell_A": [[6.355, 0.0, 0.0], [-3.178, 5.504, 0.0], [0.0, 0.0, 53.76]], "symbols": "S Mo S S Mo S S Mo S S Mo S S Mo S S Mo S S Mo S S Mo S S Mo S S Mo S S Mo S S Mo S S Mo S S Mo S S Mo S S Mo S C C C C C C C C C C C C C C H C C C C C C C C C C C C C C H C C C C C C C C C C C C C C H C C C C C C C C C C C C C C H C C C C C C C C C C C C C C H C C C C C C C C C C C C C C H C C C C C C C C C C C C C C H", "substrate_atoms": 48, "positions_from_the_learned_potential_A": [[1.59, 0.93, 7.41], [1.59, 2.76, 8.96], [1.59, 0.93, 10.52], [0.0, 0.0, 13.55], [-0.0, 1.83, 15.11], [0.0, 0.0, 16.66], [-0.0, 1.83, 19.75], [1.59, 0.92, 21.31], [-0.0, 1.83, 22.86], [1.59, 0.91, 25.9], [1.59, 2.74, 27.45], [1.59, 0.91, 29.01], [-0.0, 3.68, 7.41], [3.18, 0.01, 8.96], [-0.0, 3.68, 10.52], [4.77, 2.75, 13.55], [-1.59, 4.59, 15.11], [4.77, 2.75, 16.66], [-1.59, 4.59, 19.75], [-0.0, 3.67, 21.31], [-1.59, 4.59, 22.86], [0.0, 3.66, 25.9], [0.0, 5.49, 27.45], [0.0, 3.66, 29.01], [4.76, 0.93, 7.41], [-1.59, 2.76, 8.96], [4.76, 0.93, 10.52], [3.18, 0.0, 13.55], [3.18, 1.83, 15.11], [3.18, 0.0, 16.66], [3.18, 1.83, 19.75], [4.77, 0.92, 21.31], [3.18, 1.83, 22.86], [4.77, 0.91, 25.9], [4.77, 2.74, 27.45], [4.77, 0.91, 29.01], [3.18, 3.68, 7.41], [-0.0, 0.01, 8.96], [3.18, 3.68, 10.52], [1.59, 2.75, 13.55], [1.59, 4.59, 15.11], [1.59, 2.75, 16.66], [1.59, 4.59, 19.75], [3.18, 3.67, 21.31], [1.59, 4.59, 22.86], [3.18, 3.66, 25.9], [3.18, 5.49, 27.45], [3.18, 3.66, 29.01], [-2.38, 4.99, 45.25], [0.34, 0.8, 44.76], [0.34, 0.8, 43.21], [2.61, 5.25, 42.69], [2.61, 5.25, 41.16], [-2.38, 4.99, 40.64], [-2.38, 4.99, 39.1], [0.34, 0.8, 38.58], [0.34, 0.8, 37.04], [2.61, 5.25, 36.52], [2.59, 5.27, 35.02], [-2.44, 5.02, 34.48], [-2.94, 5.11, 32.93], [-0.41, 0.98, 32.76], [-2.38, 4.99, 46.35], [-0.56, 3.42, 45.25], [-1.02, 4.73, 44.76], [-1.02, 4.73, 43.21], [-1.92, 3.68, 42.69], [-1.92, 3.68, 41.16], [-0.56, 3.42, 40.64], [-0.56, 3.42, 39.1], [-1.02, 4.73, 38.58], [-1.02, 4.73, 37.04], [-1.92, 3.68, 36.52], [-1.93, 3.68, 34.9], [-0.56, 3.41, 34.54], [-1.26, 3.57, 31.98], [-1.65, 4.82, 32.34], [-0.56, 3.42, 46.35], [3.07, 0.27, 45.25], [2.61, 1.58, 44.76], [2.61, 1.58, 43.21], [1.71, 0.54, 42.69], [1.71, 0.54, 41.16], [3.07, 0.27, 40.64], [3.07, 0.27, 39.1], [2.61, 1.58, 38.58], [2.61, 1.58, 37.04], [1.71, 0.54, 36.52], [1.7, 0.52, 35.0], [3.01, 0.24, 34.39], [2.49, 0.34, 32.77], [1.86, 1.73, 32.95], [3.07, 0.27, 46.35], [1.25, 1.85, 45.25], [0.8, 3.16, 44.76], [0.8, 3.16, 43.21], [-0.11, 2.11, 42.69], [-0.11, 2.11, 41.16], [1.25, 1.85, 40.64], [1.25, 1.85, 39.1], [0.8, 3.16, 38.58], [0.8, 3.16, 37.04], [-0.11, 2.11, 36.52], [-0.08, 2.11, 34.93], [1.33, 1.84, 34.49], [0.56, 2.0, 32.33], [0.17, 3.26, 32.0], [1.25, 1.84, 46.35], [1.71, 4.2, 45.25], [4.43, 0.01, 44.76], [4.43, 0.01, 43.21], [0.34, 4.47, 42.69], [0.34, 4.47, 41.16], [1.71, 4.2, 40.64], [1.71, 4.2, 39.1], [4.43, 0.01, 38.58], [4.43, 0.01, 37.04], [0.34, 4.47, 36.52], [0.35, 4.45, 34.86], [1.76, 4.19, 34.45], [1.09, 4.34, 32.07], [3.78, 0.13, 32.09], [1.71, 4.2, 46.35], [5.34, 1.06, 45.25], [4.88, 2.37, 44.76], [4.88, 2.37, 43.21], [3.98, 1.32, 42.69], [3.98, 1.32, 41.16], [5.34, 1.06, 40.64], [5.34, 1.06, 39.1], [4.88, 2.37, 38.58], [4.88, 2.37, 37.04], [3.98, 1.32, 36.52], [3.97, 1.32, 34.84], [5.39, 1.06, 34.41], [4.65, 1.2, 32.09], [4.17, 2.5, 32.06], [5.34, 1.06, 46.35], [3.52, 2.63, 45.25], [3.07, 3.94, 44.76], [3.07, 3.94, 43.21], [2.16, 2.89, 42.69], [2.16, 2.89, 41.16], [3.52, 2.63, 40.64], [3.52, 2.63, 39.1], [3.07, 3.94, 38.58], [3.07, 3.94, 37.04], [2.16, 2.89, 36.52], [2.17, 2.9, 35.04], [3.48, 2.64, 34.42], [2.96, 2.75, 32.91], [2.3, 4.1, 32.92], [3.52, 2.63, 46.35]], "relaxed_positions_A": [[1.59, 0.93, 7.41], [1.59, 2.76, 8.96], [1.59, 0.93, 10.52], [0.0, 0.0, 13.55], [0.0, 1.83, 15.11], [0.0, 0.0, 16.66], [0.0, 1.83, 19.75], [1.59, 0.92, 21.31], [0.0, 1.83, 22.86], [1.6, 0.91, 25.9], [1.6, 2.74, 27.45], [1.61, 0.91, 29.02], [-0.0, 3.68, 7.41], [3.18, 0.01, 8.96], [-0.0, 3.68, 10.52], [4.77, 2.75, 13.55], [-1.59, 4.59, 15.11], [4.77, 2.75, 16.66], [-1.59, 4.59, 19.75], [0.0, 3.67, 21.31], [-1.59, 4.59, 22.86], [0.01, 3.66, 25.9], [0.02, 5.49, 27.45], [0.01, 3.66, 28.99], [4.76, 0.93, 7.41], [-1.59, 2.76, 8.96], [4.76, 0.93, 10.52], [3.18, 0.0, 13.55], [3.18, 1.83, 15.11], [3.18, 0.0, 16.66], [3.18, 1.83, 19.75], [4.77, 0.92, 21.31], [3.18, 1.83, 22.86], [4.78, 0.91, 25.89], [4.78, 2.74, 27.45], [4.79, 0.9, 28.99], [3.18, 3.68, 7.41], [-0.0, 0.01, 8.96], [3.18, 3.68, 10.52], [1.59, 2.75, 13.55], [1.59, 4.59, 15.11], [1.59, 2.75, 16.66], [1.59, 4.59, 19.75], [3.18, 3.67, 21.31], [1.59, 4.59, 22.86], [3.19, 3.66, 25.9], [3.19, 5.49, 27.45], [3.19, 3.66, 29.01], [-2.39, 5.0, 45.32], [0.33, 0.81, 44.82], [0.33, 0.81, 43.28], [2.6, 5.26, 42.76], [2.6, 5.26, 41.22], [-2.39, 5.0, 40.7], [-2.39, 5.0, 39.16], [0.33, 0.81, 38.64], [0.33, 0.81, 37.11], [2.6, 5.26, 36.59], [2.58, 5.27, 35.09], [-2.45, 5.02, 34.55], [-2.95, 5.12, 33.0], [-0.41, 0.98, 32.83], [-2.39, 5.0, 46.42], [-0.58, 3.43, 45.32], [-1.03, 4.74, 44.82], [-1.03, 4.74, 43.28], [-1.94, 3.69, 42.76], [-1.94, 3.69, 41.22], [-0.58, 3.43, 40.7], [-0.58, 3.43, 39.16], [-1.03, 4.74, 38.64], [-1.03, 4.74, 37.11], [-1.94, 3.69, 36.59], [-1.95, 3.69, 34.97], [-0.58, 3.42, 34.61], [-1.27, 3.58, 32.07], [-1.66, 4.83, 32.41], [-0.58, 3.43, 46.42], [3.06, 0.28, 45.32], [2.6, 1.59, 44.82], [2.6, 1.59, 43.28], [1.69, 0.54, 42.76], [1.69, 0.54, 41.22], [3.06, 0.28, 40.7], [3.06, 0.28, 39.16], [2.6, 1.59, 38.64], [2.6, 1.59, 37.11], [1.69, 0.54, 36.59], [1.68, 0.53, 35.07], [2.99, 0.25, 34.46], [2.48, 0.35, 32.84], [1.85, 1.73, 33.01], [3.06, 0.28, 46.42], [1.24, 1.85, 45.32], [0.79, 3.16, 44.82], [0.79, 3.16, 43.28], [-0.12, 2.12, 42.76], [-0.12, 2.12, 41.22], [1.24, 1.85, 40.7], [1.24, 1.85, 39.16], [0.79, 3.16, 38.64], [0.79, 3.16, 37.11], [-0.12, 2.12, 36.59], [-0.09, 2.12, 34.99], [1.32, 1.84, 34.56], [0.55, 2.0, 32.4], [0.16, 3.27, 32.1], [1.24, 1.85, 46.42], [1.69, 4.21, 45.32], [4.42, 0.02, 44.82], [4.42, 0.02, 43.28], [0.33, 4.47, 42.76], [0.33, 4.47, 41.22], [1.69, 4.21, 40.7], [1.69, 4.21, 39.16], [4.42, 0.02, 38.64], [4.42, 0.02, 37.11], [0.33, 4.47, 36.59], [0.33, 4.46, 34.93], [1.74, 4.2, 34.52], [1.08, 4.35, 32.15], [3.77, 0.13, 32.17], [1.69, 4.21, 46.42], [5.33, 1.07, 45.32], [4.87, 2.38, 44.82], [4.87, 2.38, 43.28], [3.96, 1.33, 42.76], [3.96, 1.33, 41.22], [5.33, 1.07, 40.7], [5.33, 1.07, 39.16], [4.87, 2.38, 38.64], [4.87, 2.38, 37.11], [3.96, 1.33, 36.59], [3.96, 1.32, 34.91], [5.38, 1.07, 34.48], [4.64, 1.2, 32.18], [4.17, 2.5, 32.14], [5.32, 1.07, 46.42], [3.51, 2.64, 45.32], [3.06, 3.95, 44.82], [3.06, 3.95, 43.28], [2.15, 2.9, 42.76], [2.15, 2.9, 41.22], [3.51, 2.64, 40.7], [3.51, 2.64, 39.16], [3.06, 3.95, 38.64], [3.06, 3.95, 37.11], [2.15, 2.9, 36.59], [2.16, 2.9, 35.11], [3.47, 2.65, 34.49], [2.95, 2.75, 32.98], [2.3, 4.1, 32.99], [3.51, 2.64, 46.42]], "largest_force_eV_per_A": 0.154}, "notes_on_the_results": {"warnings": ["The slab of C carries a field. The values are less sure for that.", "Alone, the slab of C has states deep in its gap, as a face that isn't fully reconstructed does. Its bare levels, the dipole and the work may therefore be far from a real surface's, and so may the line-up where the crystals hardly bond.", "The joined cell has next to no gap in r²SCAN, so the offsets depend on how the states there are filled.", "The comparison with measurements had each search's own bare slabs and joined cell, so it doesn't test a work that is found this way."], "why_null": "Values of bare_ionisation_energy_eV, bare_electron_affinity_eV, valence_offset_eV, conduction_offset_eV, work_of_separation_J_per_m2, interface_dipole_eV and alignment that aren't known to be sound are left out."}, "run_times": ["structure search with the learned potential PET-MAD and D3 (153 atoms): 534 s on 16 vCPUs (AMD EPYC).", "r²SCAN+rVV10 potentials and edges of a bulk crystal in our DFT code, 2 runs (2 to 3 atoms): 7 to 9 s each on 16 vCPUs (AMD EPYC).", "HSE06 band edges of a bulk crystal in our DFT code, 2 runs (2 to 3 atoms): 4 to 17 s each on 16 vCPUs (AMD EPYC).", "r²SCAN+rVV10 relaxation of a slab in our DFT code, 4 runs (48 to 153 atoms): 41 to 1,543 s each on 16 vCPUs (Intel Xeon).", "r²SCAN+rVV10 single point of a slab in our DFT code, 3 runs (48 to 153 atoms): 18 to 181 s each on 16 vCPUs (Intel Xeon).", "r²SCAN+rVV10 single point of a slab in our DFT code, 2 runs (153 atoms): 115 to 121 s each on 16 vCPUs (Intel Xeon).", "r²SCAN+rVV10 single point of a slab in our DFT code, 2 runs (48 to 105 atoms): 34 to 42 s each on 8 vCPUs (AMD EPYC).", "potentials and band edges of a bulk crystal in our DFT code, in r²SCAN+rVV10, 2 runs (2 to 3 atoms): 4 to 6 s each on 16 vCPUs (AMD EPYC).", "search of a film's placings with the learned potential PET-MAD and D3 (153 atoms): 79 s on 16 vCPUs (Intel Xeon).", "r²SCAN+rVV10 relaxation of a slab in our DFT code (153 atoms): 366 s on 16 vCPUs (AMD EPYC).", "HSE06 band edges of MoS₂, at listed points and over the zone, in our DFT code (3 atoms): 16 s on 16 vCPUs (AMD EPYC).", "HSE06 band edges of C, at listed points and over the zone, in our DFT code (2 atoms): 6 s on 16 vCPUs (AMD EPYC)."]}